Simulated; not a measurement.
{"property": "migration barrier, by several methods", "host": "GaP", "host_structure": "zinc-blende", "defect": "interstitial As", "charge": -1, "unpaired_electrons": 0, "definition": "The highest point of the lowest path that was found on which the guest can travel without end in at least one direction, counted from the defect's lowest form (a form is a relaxed local minimum), at a fixed charge and spin. As for diffusion in equilibrium, the path needn't pass through that form, though a guest that starts there has to get out of it first. The guest may take a host atom's site while that atom stays beside it (within 3.3 Å for the lowest form, unless the path has a lower one, and about 4.7 Å on the way, or 0.3 Å more in the larger cell). It leaves out the energy to form the defect, and any trapping at others. That path is r²SCAN's, for travel in all three dimensions. A rough first look in r²SCAN tried the charges +3, +1, 0 and −1. This one was taken as the lowest of those over part of the gap. It needn't be the stable one at a given Fermi level.", "in_every_method": "The structures are r²SCAN's, in fixed supercells on the host's r²SCAN lattice, and the other methods' values are at those. A method shares the doubts of those that it builds on. There is no zero-point, thermal or spin–orbit term, and the two functionals have no added dispersion term. The values are for supercells with no spin polarisation, and a state with opposite moments on two parts of the defect can be lower. A charged cell has a uniform background, and no correction, which would nearly cancel in a barrier.", "check_against_measurements": "The measured barriers were of guests and vacancies, mostly in silicon, all under 2.1 eV, and none of a halogen. RPA+ and CCSD(T) came no nearer than r²SCAN. The search can miss a lower form or path, which no later method would mend, and a measured barrier can include trapping or be along a harder direction.", "methods": [{"method": "r²SCAN", "program": "dft", "how": "Plane-wave PAW DFT, on the host's r²SCAN lattice, with the supercell fixed and all atoms free. Forms were relaxed from many starts and joined by climbing-image elastic bands, in r²SCAN at 420 eV, in 64 sites with 2×2×2 k-points. The search then went on from its low forms and hops in 216 sites with one mean-value k-point. In all it took 172 relaxations and 118 bands in r²SCAN. r²SCAN's barrier is from single points on the deciding structures, at 520 eV with 2×2×2 k-points. Those runs were made earlier, and aren't among the times below.", "known_error": "It missed 20 measured barriers in covalent semiconductors by 0.11 eV on average (at worst 0.75 too low).", "barrier_eV": 1.06}, {"method": "HSE06", "program": "dft", "how": "r²SCAN's value, plus the change from r²SCAN to HSE06 in self-consistent single points, in 64 sites at 520 eV with 2×2×2 k-points.", "known_error": "It missed 20 measured barriers in covalent semiconductors by 0.14 eV on average (at worst 0.76 too low).", "barrier_eV": 1.08}, {"method": "RPA+ on r²SCAN's orbitals", "program": "dft", "how": "r²SCAN's value, plus the change from r²SCAN to exact exchange with random-phase correlation and a local short-range correction, evaluated once on r²SCAN's orbitals. That is for the whole cell of 64 sites at 500 eV, without the cores' correlation, at the one k-point (½, ½, 0).", "known_error": "It missed 19 measured barriers in covalent semiconductors by 0.11 eV on average (at worst 0.78 too low). Another k-point moved its change by up to 0.24 eV in a test with a small gap, and by 0.03 or less in four others.", "barrier_eV": 1.05, "each_run_with_its_scf": ["16.9 minutes on 32 vCPUs, with 19 GiB", "18.0 minutes on 32 vCPUs, with 18 GiB"]}, {"method": "RPA+ on HSE06's orbitals", "program": "dft", "how": "HSE06's value, plus the change from HSE06 to exact exchange with random-phase correlation and a local short-range correction, evaluated once on HSE06's orbitals. That is for the whole cell of 64 sites at 500 eV, without the cores' correlation, at the one k-point (½, ½, 0).", "known_error": "It missed 20 measured barriers in covalent semiconductors by 0.11 eV on average (at worst 0.77 too low). Other k-points moved its change by up to 0.05 eV in five hops in Si and Ge.", "barrier_eV": 1.05, "each_run_with_its_scf": ["15.8 minutes on 32 vCPUs, with 24 GiB", "16.0 minutes on 32 vCPUs, with 24 GiB"]}, {"method": "CCSD(T) embedded in RPA+", "program": "dft", "how": "The value in RPA+ on HSE06's orbitals, plus the change when coupled cluster with singles, doubles and perturbative triples replaces it for a region around the defect, in the same cell and at the same k-point. It keeps about 8 to 11 virtual natural orbitals for each occupied one, with an MP2 correction for more. The rest of the crystal stays in RPA+.", "known_error": "It missed 20 measured barriers in covalent semiconductors by 0.11 eV on average (at worst 0.73 too low). A larger region or more virtual orbitals moved it by up to 0.03 eV in five simple closed-shell hops.", "why_null": "It wasn't run, since a region of whole shells, with all the nearest neighbours of the atoms that change, would have over about 48 occupied orbitals, the limit that was set for these machines' memory.", "barrier_eV": null}], "structures": {"about": "r²SCAN's places in the smaller cell, in Å, of the atoms near the change, at the minimum and then at the saddle, where like atoms are paired by nearness. The saddle needn't lie beside the minimum, so the arrows needn't show a single hop, and an atom's periodic image may be nearer to the guest than the place that is shown.", "unit_cell_ang": [[5.451, 0.0, 0.0], [0.0, 5.451, 0.0], [0.0, 0.0, 5.451]], "supercell_ang": [[0.0, 0.0, 10.902], [10.902, 0.0, 0.0], [0.0, 10.902, 0.0]], "atoms": ["As 0.00 0.00 0.00 → 0.24 1.31 -1.41", "P 2.13 -0.99 2.20 → 0.19 -0.44 0.31", "P 3.20 0.84 2.19 → 2.71 -0.06 2.72", "Ga -1.46 1.30 -1.44 → -1.98 1.29 -1.42", "Ga 4.09 1.48 4.14 → 4.07 1.30 4.03", "Ga 1.22 -1.61 4.15 → 1.29 -1.42 4.03", "Ga -1.41 -1.45 1.36 → -1.49 -1.51 1.39", "Ga 1.30 1.68 1.26 → 1.34 1.28 1.36", "Ga 4.06 -1.75 1.23 → 4.00 -1.45 1.32", "Ga 1.34 -1.46 -1.42 → 1.34 -1.48 -1.40", "P -0.09 2.66 -2.80 → 0.18 3.04 -3.16", "Ga 1.27 4.10 -1.53 → 1.34 4.08 -1.45", "Ga 1.28 1.29 -4.13 → 1.34 1.33 -4.21", "P 5.45 2.77 2.69 → 5.38 2.68 2.68", "P -0.14 -2.90 2.70 → -0.07 -2.83 2.70", "P 2.67 2.85 -0.21 → 2.67 2.68 -0.04", "P 2.67 -0.06 -2.78 → 2.66 -0.08 -2.81", "P 2.67 -2.97 -0.21 → 2.71 -2.85 -0.06", "P 5.33 -0.12 -0.01 → 5.34 -0.08 -0.05"]}, "run_times": ["r²SCAN single point, in the DFT code, 2 runs (65 atoms): 18 to 24 s each on 16 vCPUs (AMD EPYC).", "HSE06 single point, in the DFT code, 2 runs (65 atoms): 111 to 145 s each on 16 vCPUs (AMD EPYC).", "RPA+ single point on r²SCAN's orbitals, in the DFT code, 2 runs (65 atoms): 1,013 to 1,081 s each on 32 vCPUs (AMD EPYC).", "RPA+ single point on HSE06's orbitals, in the DFT code, 2 runs (65 atoms): 952 to 961 s each on 32 vCPUs (AMD EPYC)."]}